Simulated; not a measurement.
{"material": "P-3m1 Sm₂O₂Se(01-11) on P-4m2 HgCdTe₂(100) [zincblende (110)]", "family": "junctions of semiconductors and insulators", "design": {"substrate": "HgCdTe2", "film": "Sm2O2Se", "fit": 1}, "method": "One abrupt interface between two stoichiometric slabs in vacuum, at 0 K, with the film strained to the substrate. Indices are on the axes of each space group's standard setting. Each crystal was relaxed beforehand in r²SCAN+rVV10 in VASP. The learned potential PET-MAD ranked its faces and endings, and with D3 chose the arrangement, and but for magnetic metals and some other magnets set the film's thinning and inner displacements and each slab's far face, which DFT holds as they are. r²SCAN+rVV10 in our DFT code (PAW, 480 eV, dipole correction) relaxed up to 6 Å on each side of the interface, and the same atoms of each slab alone, for up to three pairs of endings. The values are those of the pair with the highest work of separation less the cost of its two cuts, which is the potential's less what the bare slabs gain in DFT. Band edges are those of the unstrained bulk crystals in HSE06, plus any spin–orbit shift from r²SCAN in VASP, lined up by the atoms' potentials in each slab's middle, and followed to the interface along any field there.", "check_against_measurements": {"summary": "The valence offsets were compared with published measurements on 103 pairs, whatever face was measured, and the conduction offsets on 40, many of them derived from measured gaps. They were 0.91 and 0.93 eV off (root mean square). Half of the valence offsets were within 0.38 eV, but 19 missed by over 1 eV, and the worst by 3.9 eV. Sorted afterwards, those with a face that is said to be made neutral by a partly filled plane, or with a warning of a field, did no better than predicting no change, and those with a gap of over 6 eV were about 1.2 eV off. The work and the dipole are unchecked. About a fifth of the library was added after this comparison: most of its magnets, ordered alloys and semimetals, every crystal of over 24 atoms, and those with Pr, Nd or a noble gas.", "properties": {"valence offset": {"bar": "missed, with a mean error in a change of 0.92 eV, against a bar of 0.35 and 1.76 for predicting no change", "least_change_taken_as_resolved": "0.95 eV"}, "conduction offset": {"bar": "missed, with a mean error in a change of 0.70 eV, against a bar of 0.35 and 1.42 for predicting no change", "least_change_taken_as_resolved": "0.95 eV"}}}, "known_limit": "Where our DFT code holds a lanthanide's 4f shell in the core, it uses pslibrary's PAW files with an added f projector. That projector was set by agreement with VASP, so a repeat in VASP isn't wholly independent.", "warnings": ["Spin–orbit coupling may close or invert HgCdTe₂'s gap, which these edges don't allow for, so they may be out by a few tenths of an eV.", "Under this face, HgCdTe₂'s ordered cell has planes with unlike shares of Hg and Cd, where a random alloy's are alike. So its bare levels and the values belong to this ordering and ending, and needn't be the alloy's.", "The 4f electrons of Sm are held in the core, as for a trivalent atom, by pslibrary's PAW files with an added f projector that was set by agreement with VASP.", "HgCdTe₂ is a small ordered cell, which stands for a crystal whose mixed atoms are usually disordered. Its gap and band edges may differ from a random one's by a few tenths of an eV.", "Nothing tests how far the two crystals would react in time, or whether this interface could be grown. Other faces, endings or oxygen contents can give very different values."], "substrate": {"formula": "HgCdTe2", "space_group": "P-4m2", "lattice_lengths_A": [4.609, 4.609, 6.555], "face": "(100)", "cells_in_the_ending": 1, "outer_planes_before_relaxing": "CdTe, HgTe at 2.3 Å", "on_the_relaxed_bare_face": "each element's outermost atom lies at a depth of 0.0 Å for Te, 0.8 Å for Cd and 2.4 Å for Hg", "hse06_gap_eV": 0.43, "r2scan_rvv10_gap_without_spin_orbit_coupling_eV": 0.29, "spin_orbit_coupling_included": true, "bare_ionisation_energy_eV": 5.1, "bare_electron_affinity_eV": 4.67}, "film": {"formula": "Sm2O2Se", "space_group": "P-3m1", "lattice_lengths_A": [3.927, 3.927, 6.93], "face": "(01-11)", "cells_in_the_ending": 1, "outer_planes_before_relaxing": "O, Sm₂Se at 0.9 Å, O at 1.8 Å", "on_the_relaxed_bare_face": "each element's outermost atom lies at a depth of 0.0 Å for O, 0.5 Å for Se and 0.6 Å for Sm", "note": "The lattice lengths are the unstrained crystal's, and the bare levels the strained film's.", "hse06_gap_eV": 2.97, "r2scan_rvv10_gap_without_spin_orbit_coupling_eV": 2.46, "spin_orbit_coupling_included": true, "bare_ionisation_energy_eV": 5.18, "bare_electron_affinity_eV": 2.2}, "fit": "5 cells of Sm₂O₂Se(01-11) on 5 of HgCdTe₂(100), with [1-213] along [011], in 151.1 Å² and 250 atoms; the film is strained by +1.1% and −1.4% in the plane and +0.3% along its normal", "values": {"valence_offset_eV": -0.76, "conduction_offset_eV": 1.78, "work_of_separation_J_per_m2": 0.33, "shortest_distance_across_A": 2.27, "interface_dipole_eV": -0.68, "alignment": "straddling (type I), with the lower conduction edge in HgCdTe₂ and the higher valence edge in HgCdTe₂"}, "standard_errors": {}, "definitions": {"valence_offset_eV": "The film's valence edge less the substrate's.", "conduction_offset_eV": "The film's conduction edge less the substrate's.", "work_of_separation_J_per_m2": "The energy to part the interface into two relaxed slabs, with the film still strained.", "shortest_distance_across_A": "The shortest distance between an atom of the substrate and one of the film.", "interface_dipole_eV": "How far joining raises the film's levels against the substrate's, from where a common vacuum level puts them."}, "search": ["the learned potential PET-MAD, with D3's dispersion, relaxed 32 placings of 2 pairs of endings, and has a work of separation of 0.38 J/m² for this one", "HgCdTe₂ ends, before relaxing and in one cell of its face, in CdTe, HgTe at 2.3 Å", "Sm₂O₂Se ends, before relaxing and in one cell of its face, in O, Sm₂Se at 0.9 Å, O at 1.8 Å", "HgCdTe₂'s indices are on its ordered cell's axes, and its (100) is the (110) face of its parent zincblende", "the potential has no spin, and was given Y in place of Sm"], "other_endings": ["in the same DFT with HgCdTe₂ ending in HgTe, CdTe at 2.3 Å, which ranks 0.06 J/m² behind: valence offset +0.17 eV, conduction offset +2.71 eV, dipole +0.14 eV and work of separation 0.27 J/m², with a bare ionisation energy of 5.20 eV for HgCdTe₂ and O–Te nearest across (its joined cell's furthest atom, of Hg, moved 0.83 Å; less sure, for charge in r²SCAN's own bands)"], "bonding": "shortest distance across 2.27 Å (O–Cd, the film's atom first); contacts within 1.17 times their covalent radii and 0.7 Å of both atoms' shortest: O–Cd 1.3 per nm² at 2.27–2.38 Å, Se–Cd 1.3 per nm² at 2.76 Å, Sm–Te 4.6 per nm² at 3.21–3.80 Å", "structure": {"cell_A": [[4.609, 6.555, 0.0], [-13.827, 13.11, 0.0], [0.0, 0.0, 53.76]], "symbols": "Hg Te Cd Te Hg Te Cd Te Hg Te Cd Te Hg Te Cd Te Hg Te Cd Te Hg Te Cd Te Hg Te Cd Te Hg Te Cd Te Hg Te Cd Te Hg Te Cd Te Hg Te Cd Te Hg Te Cd Te Hg Te Cd Te Hg Te Cd Te Hg Te Cd Te Hg Te Cd Te Hg Te Cd Te Hg Te Cd Te Hg Te Cd Te Hg Te Cd Te Hg Te Cd Te Hg Te Cd Te Hg Te Cd Te Hg Te Cd Te Hg Te Cd Te O Sm Se Sm O O Sm Se Sm O O Sm Se Sm O O Sm Se Sm O O Sm Se Sm O O Sm Se Sm O O Sm Se Sm O O Sm Se Sm O O Sm Se Sm O O Sm Se Sm O O Sm Se Sm O O Sm Se Sm O O Sm Se Sm O O Sm Se Sm O O Sm Se Sm O O Sm Se Sm O O Sm Se Sm O O Sm Se Sm O O Sm Se Sm O O Sm Se Sm O O Sm Se Sm O O Sm Se Sm O O Sm Se Sm O O Sm Se Sm O O Sm Se Sm O O Sm Se Sm O O Sm Se Sm O O Sm Se Sm O O Sm Se Sm O O Sm Se Sm O", "substrate_atoms": 100, "positions_from_the_learned_potential_A": [[-9.22, 12.66, 8.03], [-11.52, 11.33, 7.23], [-6.91, 16.47, 9.67], [-9.22, 14.81, 9.77], [-9.22, 13.11, 12.05], [-11.52, 11.46, 12.05], [-6.91, 16.39, 14.35], [-9.22, 14.76, 14.35], [-9.22, 13.11, 16.66], [-11.52, 11.46, 16.66], [-6.91, 16.39, 18.96], [-9.22, 14.76, 18.96], [-9.22, 13.11, 21.27], [-11.52, 11.46, 21.27], [-6.91, 16.39, 23.57], [-9.22, 14.76, 23.57], [-9.29, 12.86, 25.68], [-11.66, 11.34, 25.92], [-7.19, 15.78, 27.82], [-9.53, 14.36, 28.0], [-4.61, 6.11, 8.03], [-2.31, 11.33, 7.23], [-2.3, 9.91, 9.67], [-4.61, 8.26, 9.77], [-4.61, 6.56, 12.05], [-2.3, 11.46, 12.05], [-2.3, 9.83, 14.35], [-4.61, 8.2, 14.35], [-4.61, 6.56, 16.66], [-2.3, 11.46, 16.66], [-2.3, 9.83, 18.96], [-4.61, 8.2, 18.96], [-4.61, 6.56, 21.27], [-2.3, 11.46, 21.27], [-2.3, 9.83, 23.57], [-4.61, 8.2, 23.57], [-4.77, 6.47, 25.79], [-2.42, 11.39, 26.02], [-2.12, 9.34, 27.99], [-4.52, 7.91, 28.26], [-4.61, 12.66, 8.03], [-6.92, 11.33, 7.23], [-6.91, 9.91, 9.67], [-4.61, 14.81, 9.77], [-4.61, 13.11, 12.05], [-6.91, 11.46, 12.05], [-6.91, 9.83, 14.35], [-4.61, 14.76, 14.35], [-4.61, 13.11, 16.66], [-6.91, 11.46, 16.66], [-6.91, 9.83, 18.96], [-4.61, 14.76, 18.96], [-4.61, 13.11, 21.27], [-6.91, 11.46, 21.27], [-6.91, 9.83, 23.57], [-4.61, 14.76, 23.57], [-4.47, 13.45, 26.15], [-6.71, 11.65, 25.82], [-6.28, 10.06, 28.03], [-9.03, 8.92, 28.09], [-9.22, 19.22, 8.03], [2.3, 4.78, 7.23], [2.31, 3.36, 9.67], [0.0, 1.7, 9.77], [0.0, 0.0, 12.05], [2.3, 4.91, 12.05], [2.3, 3.28, 14.35], [-0.0, 1.65, 14.35], [0.0, 0.0, 16.66], [2.3, 4.91, 16.66], [2.3, 3.28, 18.96], [-0.0, 1.65, 18.96], [0.0, 0.0, 21.27], [2.3, 4.91, 21.27], [2.3, 3.28, 23.57], [-0.0, 1.65, 23.57], [4.5, 6.4, 25.71], [2.23, 4.79, 25.94], [2.1, 2.98, 28.1], [-0.28, 1.59, 27.91], [-0.0, 6.11, 8.03], [-2.31, 4.78, 7.23], [-2.3, 3.36, 9.67], [0.0, 8.26, 9.77], [-0.0, 6.56, 12.05], [-2.3, 4.91, 12.05], [-2.3, 3.28, 14.35], [0.0, 8.2, 14.35], [-0.0, 6.56, 16.66], [-2.3, 4.91, 16.66], [-2.3, 3.28, 18.96], [0.0, 8.2, 18.96], [-0.0, 6.56, 21.27], [-2.3, 4.91, 21.27], [-2.3, 3.28, 23.57], [0.0, 8.2, 23.57], [-0.01, 6.47, 25.76], [-2.38, 4.97, 25.83], [-2.28, 3.49, 28.18], [0.27, 7.98, 28.17], [-11.57, 11.16, 46.53], [-10.06, 9.6, 46.01], [-8.19, 14.53, 46.11], [-10.88, 13.06, 45.64], [-9.36, 11.51, 44.95], [-5.68, 15.64, 43.84], [-7.86, 15.35, 43.16], [-10.56, 13.85, 42.94], [-9.58, 11.01, 42.8], [-7.15, 17.3, 42.12], [-8.04, 14.93, 40.94], [-10.22, 14.61, 40.18], [-9.25, 11.82, 40.04], [-7.36, 16.89, 39.9], [-5.84, 15.27, 39.14], [-10.42, 14.18, 37.87], [-8.91, 12.55, 37.11], [-11.63, 11.07, 36.98], [-6.05, 14.84, 36.84], [-8.22, 14.52, 36.08], [-9.12, 12.15, 34.9], [-11.26, 11.89, 34.2], [-5.68, 15.61, 34.08], [-8.38, 14.11, 33.89], [-10.56, 13.86, 33.18], [-11.4, 11.37, 32.08], [-9.9, 9.84, 31.32], [-4.43, 13.49, 31.1], [-10.69, 13.32, 30.98], [-9.2, 11.78, 30.55], [3.18, 5.92, 46.53], [-9.14, 17.47, 46.01], [-11.88, 15.84, 46.11], [-0.74, 1.26, 45.64], [-13.04, 12.82, 44.95], [-9.36, 16.95, 43.84], [2.28, 3.55, 43.16], [-0.42, 2.05, 42.94], [-8.65, 18.88, 42.8], [2.99, 5.5, 42.12], [2.1, 3.13, 40.94], [-0.08, 2.81, 40.18], [-12.94, 13.13, 40.04], [2.78, 5.09, 39.9], [-9.53, 16.58, 39.14], [-0.28, 2.38, 37.87], [-12.6, 13.86, 37.11], [3.12, 5.83, 36.98], [-9.74, 16.15, 36.84], [-11.91, 15.83, 36.08], [-12.79, 13.47, 34.88], [3.46, 6.66, 34.19], [-9.4, 16.93, 34.08], [-12.07, 15.41, 33.88], [-0.4, 2.08, 33.2], [3.3, 6.14, 32.05], [-8.97, 17.78, 31.41], [-7.93, 14.99, 31.06], [-0.58, 1.51, 31.02], [-12.83, 13.1, 30.65], [-0.51, 7.23, 46.53], [1.0, 5.67, 46.01], [-1.74, 4.04, 46.11], [0.18, 9.12, 45.64], [1.71, 7.58, 44.95], [0.78, 5.15, 43.84], [-1.41, 4.86, 43.16], [0.5, 9.92, 42.94], [1.49, 7.08, 42.8], [-0.7, 6.81, 42.12], [-1.59, 4.44, 40.94], [-3.76, 4.12, 40.18], [1.81, 7.89, 40.04], [-0.9, 6.41, 39.9], [0.61, 4.78, 39.14], [0.64, 10.25, 37.87], [2.15, 8.62, 37.11], [-0.57, 7.14, 36.98], [0.4, 4.35, 36.84], [-1.77, 4.03, 36.08], [1.94, 8.22, 34.89], [-0.28, 7.95, 34.18], [0.72, 5.14, 33.99], [-1.98, 3.59, 33.87], [0.45, 9.89, 33.22], [-0.61, 7.52, 32.0], [1.07, 6.08, 31.32], [2.16, 3.31, 30.82], [0.17, 9.44, 31.03], [1.85, 8.03, 30.96], [-4.2, 8.54, 46.53], [-2.68, 6.98, 46.01], [-5.43, 5.35, 46.11], [-3.51, 10.43, 45.64], [-1.98, 8.89, 44.95], [-2.91, 6.46, 43.84], [-5.1, 6.17, 43.16], [-3.19, 11.23, 42.94], [-2.2, 8.39, 42.8], [-4.38, 8.12, 42.12], [-5.28, 5.75, 40.94], [-2.84, 11.99, 40.18], [-1.87, 9.2, 40.04], [-4.59, 7.72, 39.9], [-3.08, 6.09, 39.14], [-3.05, 11.56, 37.87], [-1.54, 9.93, 37.11], [-4.25, 8.45, 36.98], [-3.28, 5.66, 36.84], [-5.46, 5.34, 36.08], [-1.77, 9.5, 34.9], [-3.97, 9.22, 34.21], [-2.96, 6.41, 33.98], [-1.07, 11.46, 33.88], [-3.26, 11.14, 33.23], [-4.25, 8.81, 32.01], [-2.73, 7.3, 31.21], [-1.68, 4.54, 30.64], [-3.53, 10.75, 31.05], [-2.05, 9.27, 30.41], [-7.88, 9.85, 46.53], [-6.37, 8.29, 46.01], [-4.51, 13.22, 46.11], [-7.2, 11.74, 45.64], [-5.67, 10.2, 44.95], [-6.6, 7.77, 43.84], [-4.18, 14.04, 43.16], [-6.87, 12.54, 42.94], [-5.89, 9.7, 42.8], [-8.07, 9.43, 42.12], [-4.36, 13.61, 40.94], [-6.53, 13.3, 40.18], [-5.56, 10.51, 40.04], [-8.28, 9.03, 39.9], [-6.76, 7.4, 39.14], [-6.74, 12.87, 37.87], [-5.22, 11.24, 37.11], [-7.94, 9.76, 36.98], [-6.97, 6.97, 36.84], [-4.54, 13.21, 36.08], [-5.45, 10.81, 34.92], [-7.61, 10.54, 34.22], [-6.63, 7.72, 34.04], [-4.73, 12.76, 33.9], [-6.92, 12.48, 33.23], [-7.75, 10.04, 32.05], [-6.34, 8.48, 31.25], [-5.43, 5.66, 31.03], [-7.11, 12.04, 31.06], [-5.73, 10.48, 30.24]], "relaxed_positions_A": [[-9.22, 12.66, 8.03], [-11.52, 11.33, 7.23], [-6.91, 16.47, 9.67], [-9.22, 14.81, 9.77], [-9.22, 13.11, 12.05], [-11.52, 11.46, 12.05], [-6.91, 16.39, 14.35], [-9.22, 14.76, 14.35], [-9.22, 13.11, 16.66], [-11.52, 11.46, 16.66], [-6.91, 16.39, 18.96], [-9.22, 14.76, 18.96], [-9.22, 13.11, 21.27], [-11.52, 11.46, 21.27], [-6.91, 16.39, 23.57], [-9.22, 14.76, 23.57], [-9.25, 12.88, 25.68], [-11.65, 11.42, 25.86], [-7.09, 15.83, 27.69], [-9.38, 14.39, 28.01], [-4.61, 6.11, 8.03], [-2.31, 11.33, 7.23], [-2.3, 9.91, 9.67], [-4.61, 8.26, 9.77], [-4.61, 6.56, 12.05], [-2.3, 11.46, 12.05], [-2.3, 9.83, 14.35], [-4.61, 8.2, 14.35], [-4.61, 6.56, 16.66], [-2.3, 11.46, 16.66], [-2.3, 9.83, 18.96], [-4.61, 8.2, 18.96], [-4.61, 6.56, 21.27], [-2.3, 11.46, 21.27], [-2.3, 9.83, 23.57], [-4.61, 8.2, 23.57], [-4.78, 6.47, 25.78], [-2.41, 11.36, 26.03], [-2.12, 9.27, 27.99], [-4.55, 7.88, 28.24], [-4.61, 12.66, 8.03], [-6.92, 11.33, 7.23], [-6.91, 9.91, 9.67], [-4.61, 14.81, 9.77], [-4.61, 13.11, 12.05], [-6.91, 11.46, 12.05], [-6.91, 9.83, 14.35], [-4.61, 14.76, 14.35], [-4.61, 13.11, 16.66], [-6.91, 11.46, 16.66], [-6.91, 9.83, 18.96], [-4.61, 14.76, 18.96], [-4.61, 13.11, 21.27], [-6.91, 11.46, 21.27], [-6.91, 9.83, 23.57], [-4.61, 14.76, 23.57], [-4.43, 13.44, 26.15], [-6.69, 11.66, 25.8], [-6.25, 10.08, 28.02], [-8.97, 8.9, 28.08], [-9.22, 19.22, 8.03], [2.3, 4.78, 7.23], [2.31, 3.36, 9.67], [0.0, 1.7, 9.77], [0.0, 0.0, 12.05], [2.3, 4.91, 12.05], [2.3, 3.28, 14.35], [0.0, 1.65, 14.35], [0.0, 0.0, 16.66], [2.3, 4.91, 16.66], [2.3, 3.28, 18.96], [0.0, 1.65, 18.96], [0.0, 0.0, 21.27], [2.3, 4.91, 21.27], [2.3, 3.28, 23.57], [0.0, 1.65, 23.57], [4.42, 6.38, 25.66], [2.2, 4.75, 25.95], [2.17, 2.91, 28.12], [-0.22, 1.55, 27.87], [-0.0, 6.11, 8.03], [-2.31, 4.78, 7.23], [-2.3, 3.36, 9.67], [0.0, 8.26, 9.77], [0.0, 6.56, 12.05], [-2.3, 4.91, 12.05], [-2.3, 3.28, 14.35], [0.0, 8.2, 14.35], [0.0, 6.56, 16.66], [-2.3, 4.91, 16.66], [-2.3, 3.28, 18.96], [0.0, 8.2, 18.96], [0.0, 6.56, 21.27], [-2.3, 4.91, 21.27], [-2.3, 3.28, 23.57], [0.0, 8.2, 23.57], [-0.03, 6.46, 25.74], [-2.39, 4.95, 25.83], [-2.26, 3.4, 28.15], [0.26, 7.91, 28.14], [-11.57, 11.23, 46.81], [-10.05, 9.67, 46.28], [-8.19, 14.6, 46.39], [-10.88, 13.12, 45.92], [-9.35, 11.58, 45.23], [-5.67, 15.71, 44.12], [-7.86, 15.42, 43.44], [-10.55, 13.92, 43.22], [-9.57, 11.08, 43.08], [-7.14, 17.36, 42.4], [-8.04, 14.99, 41.22], [-10.21, 14.68, 40.46], [-9.24, 11.89, 40.32], [-7.35, 16.96, 40.18], [-5.84, 15.33, 39.42], [-10.42, 14.25, 38.15], [-8.9, 12.62, 37.39], [-11.62, 11.14, 37.26], [-6.04, 14.91, 37.12], [-8.22, 14.59, 36.36], [-9.11, 12.21, 35.12], [-11.29, 11.91, 34.39], [-5.69, 15.64, 34.25], [-8.37, 14.17, 34.07], [-10.57, 13.89, 33.31], [-11.43, 11.4, 32.19], [-9.96, 9.81, 31.39], [-4.44, 13.52, 31.18], [-10.71, 13.35, 31.05], [-9.26, 11.74, 30.52], [3.18, 5.98, 46.81], [-9.13, 17.54, 46.28], [-11.88, 15.91, 46.39], [-0.74, 1.32, 45.92], [-13.04, 12.89, 45.23], [-9.36, 17.02, 44.12], [2.28, 3.62, 43.44], [-0.41, 2.12, 43.22], [-8.65, 18.94, 43.08], [3.0, 5.56, 42.4], [2.1, 3.19, 41.22], [-0.07, 2.88, 40.46], [-12.93, 13.2, 40.32], [2.79, 5.16, 40.18], [-9.52, 16.64, 39.42], [-0.28, 2.45, 38.15], [-12.59, 13.93, 37.39], [3.13, 5.9, 37.26], [-9.73, 16.22, 37.12], [-11.9, 15.9, 36.36], [-12.8, 13.54, 35.11], [3.43, 6.67, 34.37], [-9.39, 16.97, 34.25], [-12.05, 15.48, 34.07], [-0.41, 2.1, 33.33], [3.27, 6.15, 32.17], [-9.02, 17.73, 31.47], [-7.99, 14.97, 31.16], [-0.56, 1.56, 31.07], [-12.87, 13.06, 30.62], [-0.5, 7.3, 46.81], [1.01, 5.74, 46.28], [-1.74, 4.11, 46.39], [0.18, 9.19, 45.92], [1.71, 7.65, 45.23], [0.78, 5.22, 44.12], [-1.41, 4.93, 43.44], [0.51, 9.98, 43.22], [1.49, 7.14, 43.08], [-0.69, 6.87, 42.4], [-1.59, 4.5, 41.22], [-3.76, 4.19, 40.46], [1.82, 7.95, 40.32], [-0.9, 6.47, 40.18], [0.62, 4.84, 39.42], [0.64, 10.32, 38.15], [2.16, 8.69, 37.39], [-0.56, 7.21, 37.26], [0.41, 4.42, 37.12], [-1.76, 4.1, 36.36], [1.93, 8.28, 35.11], [-0.3, 7.96, 34.35], [0.72, 5.16, 34.15], [-1.96, 3.65, 34.05], [0.46, 9.9, 33.33], [-0.62, 7.52, 32.09], [1.04, 6.03, 31.36], [2.13, 3.26, 30.85], [0.18, 9.47, 31.07], [1.84, 8.0, 30.9], [-4.19, 8.61, 46.81], [-2.68, 7.05, 46.28], [-5.42, 5.42, 46.39], [-3.5, 10.5, 45.92], [-1.98, 8.96, 45.23], [-2.9, 6.53, 44.12], [-5.09, 6.24, 43.44], [-3.18, 11.29, 43.22], [-2.2, 8.45, 43.08], [-4.38, 8.19, 42.4], [-5.27, 5.81, 41.22], [-2.84, 12.05, 40.46], [-1.87, 9.26, 40.32], [-4.58, 7.78, 40.18], [-3.07, 6.16, 39.42], [-3.04, 11.63, 38.15], [-1.53, 10.0, 37.39], [-4.25, 8.52, 37.26], [-3.28, 5.73, 37.12], [-5.45, 5.41, 36.36], [-1.77, 9.57, 35.11], [-3.99, 9.24, 34.36], [-2.97, 6.44, 34.15], [-1.05, 11.53, 34.05], [-3.25, 11.17, 33.32], [-4.26, 8.83, 32.08], [-2.76, 7.26, 31.24], [-1.68, 4.51, 30.62], [-3.52, 10.78, 31.07], [-2.04, 9.25, 30.37], [-7.88, 9.92, 46.81], [-6.37, 8.36, 46.28], [-4.5, 13.28, 46.39], [-7.19, 11.81, 45.92], [-5.66, 10.27, 45.23], [-6.59, 7.84, 44.12], [-4.17, 14.11, 43.44], [-6.87, 12.61, 43.22], [-5.88, 9.77, 43.08], [-8.06, 9.5, 42.4], [-4.35, 13.68, 41.22], [-6.52, 13.36, 40.46], [-5.56, 10.57, 40.32], [-8.27, 9.09, 40.18], [-6.76, 7.47, 39.42], [-6.73, 12.94, 38.15], [-5.22, 11.31, 37.39], [-7.94, 9.83, 37.26], [-6.96, 7.04, 37.12], [-4.53, 13.28, 36.36], [-5.44, 10.87, 35.13], [-7.63, 10.56, 34.39], [-6.65, 7.75, 34.2], [-4.71, 12.83, 34.07], [-6.92, 12.51, 33.34], [-7.77, 10.08, 32.15], [-6.39, 8.47, 31.28], [-5.43, 5.67, 31.1], [-7.13, 12.08, 31.09], [-5.74, 10.48, 30.2]], "largest_force_eV_per_A": 0.065}, "run_times": ["structure search with the learned potential PET-MAD and D3 (250 atoms): 440 s on 16 vCPUs (AMD EPYC).", "r²SCAN+rVV10 potentials and edges of a bulk crystal in our DFT code, 2 runs (4 to 5 atoms): 4 to 9 s each on 16 vCPUs (AMD EPYC, Intel Xeon).", "HSE06 band edges of a bulk crystal in our DFT code (4 atoms): 8 s on 16 vCPUs (AMD EPYC).", "HSE06 band edges of a bulk crystal in our DFT code (5 atoms): 87 s on 16 vCPUs (Intel Xeon).", "r²SCAN+rVV10 relaxation of a slab in our DFT code, 5 runs (100 to 250 atoms): 176 to 2,970 s each on 16 vCPUs (AMD EPYC).", "r²SCAN+rVV10 single point of a slab in our DFT code, 2 runs (250 atoms): 644 to 871 s each on 60 vCPUs (Intel Xeon).", "r²SCAN+rVV10 single point of a slab in our DFT code, 3 runs (100 to 150 atoms): 178 to 301 s each on 16 vCPUs (AMD EPYC, Intel Xeon)."]}